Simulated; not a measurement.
{"material": "amorphous Si₅₅Al₄₅ oxide", "family": "silicate, aluminate and oxynitride glasses", "design": {"Al": 45, "Mg": 0, "Sr": 0, "La": 0, "Y": 0, "Sc": 0, "Ta": 0, "Ti": 0, "nitrogen": 0}, "nominal_atomic_percent": {"Si": 19.82, "Al": 16.22, "O": 63.96}, "method": "One small cell of this glass, which a learned potential quenched from the melt. r²SCAN in the DFT code relaxed the atoms without spin, in a cell whose volume the potential had set, and HSE06 was run on the result. A gap lies between a cell's highest filled and lowest empty levels at Γ, so tail and defect states count. The formation energy is from the elements' crystals and O₂ and N₂ molecules, with no correction. The quench is many orders of magnitude faster than any real melt's, and the glass has no hydrogen or pores, so a deposited film may be denser or lighter. This composition may crystallise or unmix when it is really melted.", "check_against_measurements": "None of these values has been checked against measurements.", "atoms_in_the_cell": {"Al": 12, "O": 50, "Si": 16}, "shows_crystalline_order": false, "formation_energy_ev_per_atom": -2.979, "r2scan_gap_ev": 4.726, "hse06_gap_ev": 5.847, "relaxation": {"converged": true, "steps": 6, "energy_change_ev": -0.1, "largest_force_left_ev_per_angstrom": 0.052}, "structure_from_the_learned_potential": {"cubic_cell_side_angstrom": 10.269, "positions_angstrom": {"Al": [[5.148, 5.649, 3.634], [6.626, 5.571, 0.539], [8.993, 7.777, 0.658], [8.073, 0.371, 1.095], [7.723, 4.754, 7.705], [8.402, 3.036, 9.576], [3.83, 4.247, 9.825], [0.271, 9.009, 3.218], [5.626, 1.942, 10.176], [2.791, 7.285, 4.362], [3.305, 2.837, 4.75], [9.988, 6.519, 3.485]], "O": [[5.123, 3.029, 1.193], [4.563, 8.218, 0.824], [4.757, 7.061, 7.277], [1.598, 9.935, 6.484], [1.106, 1.23, 10.185], [7.494, 6.991, 0.496], [9.424, 7.83, 2.392], [3.832, 6.582, 2.836], [4.167, 10.257, 6.965], [4.917, 3.04, 8.938], [6.672, 0.863, 7.544], [6.95, 2.598, 3.155], [2.912, 6.142, 5.702], [4.735, 0.515, 0.052], [10.223, 7.058, 9.917], [2.396, 6.7, 0.538], [1.106, 2.705, 2.052], [9.407, 9.666, 0.344], [2.176, 6.955, 8.215], [1.186, 7.524, 3.773], [9.362, 0.44, 7.089], [1.613, 9.019, 9.757], [4.723, 5.624, 0.378], [3.172, 1.113, 4.743], [9.815, 8.132, 6.863], [3.987, 3.048, 6.307], [9.323, 5.378, 7.319], [4.628, 3.867, 3.734], [5.788, 6.582, 4.867], [9.979, 9.712, 4.688], [5.757, 9.017, 8.798], [0.156, 5.023, 2.84], [1.157, 9.821, 1.996], [9.55, 2.855, 3.951], [7.435, 1.778, 0.106], [7.35, 4.504, 9.535], [8.572, 0.721, 2.717], [1.828, 3.609, 4.366], [7.819, 1.592, 5.322], [9.037, 6.527, 4.91], [2.326, 3.612, 10.205], [6.294, 5.041, 2.327], [6.795, 9.526, 0.988], [6.284, 8.884, 6.209], [3.735, 4.92, 8.066], [3.407, 8.786, 4.884], [9.92, 3.341, 10.219], [6.193, 4.361, 6.966], [7.396, 6.721, 7.006], [8.316, 2.818, 7.788]], "Si": [[8.289, 1.885, 3.792], [5.476, 9.36, 0.102], [1.063, 2.78, 0.443], [6.023, 7.284, 6.279], [9.033, 6.735, 6.491], [5.764, 3.461, 2.586], [0.617, 3.571, 3.329], [4.809, 3.749, 7.417], [1.477, 7.405, 9.625], [3.071, 10.12, 5.731], [8.079, 1.422, 6.904], [0.01, 9.606, 6.262], [5.67, 9.84, 7.389], [3.848, 6.851, 1.162], [0.799, 10.029, 0.455], [3.306, 6.341, 7.248]]}}, "structure_relaxed_by_dft": {"cubic_cell_side_angstrom": 10.269, "positions_angstrom": {"Al": [[5.156, 5.651, 3.622], [6.632, 5.58, 0.524], [8.996, 7.786, 0.658], [8.08, 0.372, 1.086], [7.722, 4.774, 7.695], [8.408, 3.033, 9.565], [3.808, 4.255, 9.817], [0.267, 9.021, 3.214], [5.625, 1.941, 10.18], [2.772, 7.302, 4.389], [3.281, 2.808, 4.776], [9.996, 6.511, 3.478]], "O": [[5.153, 3.024, 1.213], [4.557, 8.222, 0.807], [4.747, 7.062, 7.281], [1.587, 9.88, 6.496], [1.092, 1.24, 10.173], [7.49, 7.0, 0.461], [9.423, 7.824, 2.39], [3.839, 6.583, 2.823], [4.166, 0.005, 6.967], [4.906, 3.051, 8.953], [6.662, 0.865, 7.518], [7.028, 2.664, 3.142], [2.885, 6.142, 5.713], [4.712, 0.522, 0.056], [10.217, 7.045, 9.913], [2.372, 6.712, 0.56], [1.099, 2.668, 2.071], [9.413, 9.656, 0.345], [2.177, 6.954, 8.225], [1.179, 7.529, 3.785], [9.343, 0.42, 7.089], [1.623, 9.021, 9.744], [4.717, 5.632, 0.359], [3.084, 1.096, 4.752], [9.804, 8.114, 6.849], [4.012, 2.997, 6.316], [9.33, 5.378, 7.325], [4.674, 3.869, 3.74], [5.762, 6.584, 4.872], [9.978, 9.716, 4.689], [5.765, 9.041, 8.799], [0.143, 5.014, 2.804], [1.172, 9.814, 1.992], [9.601, 2.856, 4.006], [7.432, 1.772, 0.085], [7.357, 4.505, 9.534], [8.609, 0.764, 2.685], [1.869, 3.663, 4.341], [7.822, 1.584, 5.305], [9.038, 6.493, 4.904], [2.316, 3.632, 10.239], [6.313, 5.067, 2.313], [6.789, 9.54, 0.993], [6.276, 8.876, 6.218], [3.718, 4.899, 8.052], [3.428, 8.777, 4.916], [9.906, 3.355, 10.251], [6.19, 4.344, 6.978], [7.385, 6.688, 6.994], [8.311, 2.812, 7.78]], "Si": [[8.338, 1.898, 3.797], [5.47, 9.376, 0.1], [1.051, 2.772, 0.467], [6.017, 7.282, 6.287], [9.033, 6.723, 6.479], [5.809, 3.48, 2.593], [0.631, 3.577, 3.327], [4.809, 3.729, 7.424], [1.464, 7.413, 9.626], [3.053, 10.106, 5.752], [8.078, 1.416, 6.891], [10.267, 9.594, 6.259], [5.661, 9.84, 7.38], [3.838, 6.858, 1.156], [0.815, 10.031, 0.452], [3.3, 6.338, 7.251]]}}, "run_times": ["a learned potential's quench at 7 K/ps in LAMMPS, 4 melts to a run, 4 runs (397 to 402 atoms): 3,288 to 3,925 s each on 4 vCPUs (AMD EPYC).", "a learned potential's quench of 6 small cells in LAMMPS (78 atoms): 191 s on 4 vCPUs (Intel Xeon).", "r²SCAN relaxation, 6 runs (78 to 83 atoms): 31 to 54 s each on 16 vCPUs (AMD EPYC, Intel Xeon).", "r²SCAN single point, 6 runs (78 to 83 atoms): 5 to 22 s each on 16 vCPUs (AMD EPYC, Intel Xeon).", "HSE06 single point, 6 runs (78 to 83 atoms): 13 to 36 s each on 16 vCPUs (AMD EPYC, Intel Xeon)."]}